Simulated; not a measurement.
{"formula": "Gd3Sc2S7", "space_group": "Cm", "property": "magnetic ground state among collinear orders", "method": {"name": "r²SCAN", "program": "dft", "known_error": "On compounds whose moments are Gd's in our tests, it told rightly whether a magnet has a net moment or is an antiferromagnet in 74 of 88, and gave a net moment to 14 of the 68 antiferromagnets. Its competing phases and elements may have used any of our builds. Put on one zero, their energies agreed within 0.13 meV per atom in nine of ten, but about one magnetic run in fifty ended in another state."}, "notes": ["The moments are spins alone, and a site's is that within a sphere whose radius is about 0.4 of its atom's shortest bond.", "A label such as Gd1 counts that element's sites, in the structure's order.", "r²SCAN can choose the wrong magnetic order in a metal."], "caution": "Some of these results are doubtful; see the notes after them.", "structure": {"cell": {"a": 12.428, "b": 3.767, "c": 11.469, "beta": 104.54}, "sites": [["Gd", "2a", 0, 0, 0], ["Gd", "2a", 0.1866, 0, 0.7585], ["Gd", "2a", 0.5838, 0, 0.3804], ["Sc", "2a", 0.7769, 0, 0.1567], ["Sc", "2a", 0.8851, 0, 0.5712], ["S", "2a", 0.1556, 0, 0.2214], ["S", "2a", 0.2335, 0, 0.5235], ["S", "2a", 0.3875, 0, 0.0896], ["S", "2a", 0.5363, 0, 0.6207], ["S", "2a", 0.6379, 0, 0.9346], ["S", "2a", 0.8533, 0, 0.7815], ["S", "2a", 0.9171, 0, 0.3609]], "relaxed_in": "r²SCAN", "starting_structure": "a guess, made by putting other elements into another crystal's structure, and relaxing or resizing it with learned potentials"}, "values": {"magnetic_order": "ferrimagnetic", "kind_of_order_is_decided_in_this_method": false, "net_moment_μB_per_formula_unit": 7.01, "magnetisation_T": 0.31, "site_moments_μB": {"Gd1": 6.97, "Gd2": -6.98, "Gd3": 6.97}, "spin_polarisation_at_fermi_level_percent": -7, "list_of_orders": [{"order": "spins opposed in all of the Gd1–Gd2 pairs at 4.03 Å, all at 4.58 Å, all of the Gd2–Gd3 pairs at 4.60 Å, all of the Gd1–Gd3 pairs at 4.62 Å and all of the Gd1–Gd2 pairs at 5.52 Å", "energy_meV_per_magnetic_atom": -2.4}, {"order": "spins opposed in all of the Gd1–Gd2 pairs at 4.03 Å, none at 4.58 Å, none of the Gd2–Gd3 pairs at 4.60 Å, none of the Gd1–Gd3 pairs at 4.62 Å and all of the Gd1–Gd2 pairs at 5.52 Å", "energy_meV_per_magnetic_atom": -2.4}, {"order": "the ground state's order (spins opposed in all of the Gd1–Gd2 pairs at 4.03 Å, all at 4.58 Å, all of the Gd2–Gd3 pairs at 4.60 Å, none of the Gd1–Gd3 pairs at 4.62 Å and all of the Gd1–Gd2 pairs at 5.52 Å)", "energy_meV_per_magnetic_atom": -2.4}, {"order": "parallel spins", "energy_meV_per_magnetic_atom": 0}]}, "ground_state": {"method": "r²SCAN", "program": "dft", "energy_above_hull_meV_per_atom": 0}, "notes_on_the_results": {"notes": ["By their coarse meshes of k-points, the list's energies can be several meV off.", "The polarisation is averaged over about 0.1 eV, and is negative since it favours the minority spin.", "Learned potentials relaxed some other structures of this formula and put them higher, and DFT didn't calculate them, so one may still be lower.", "The magnetic order is undecided, since the lowest states are too close to rank with confidence. One of them has opposed spins and no net moment, and the values are for another. Spins are parallel out to 3.77 Å, and opposed in all of the Gd1–Gd2 pairs at 4.03 Å and in all at 4.58 Å. The pairs that S bridges at over 140° are Gd–S–Gd at 5.52 Å (151°), all opposed.", "This is the lowest state found from 24 collinear starts. The list's distances and energies, per Gd, are from rougher runs with fewer k-points, on the structure relaxed from parallel spins. With the full k-points, and relaxed only where that promised a gain, this state lies 2.5 meV per Gd below parallel spins. Relaxing this order promised next to no gain, so its structure is the one to which the parallel start relaxed. The order that is lowest in the list ends 0.2 meV per Gd above this one. The list leaves out further states, from −2.2 up."]}}